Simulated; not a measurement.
{"series": "Wet etching of Zr(OH)₃–OZr(OH)₃ by H₃O⁺ (hydrolysis)", "what_changes": "the number of explicit waters", "about": "These values are gathered from the members' own records, and the series may have further members that aren't given here. A pair of members is compared in the methods that have both. The methods disagree on it if two put it in opposite orders, each by more than any stated margin, and it's otherwise too close to tell if one is within that margin. Signs are counted likewise. A percentage is null where the mean size is within the margin. Agreement between methods doesn't show that they're right.", "quantities": [{"quantity": "the free-energy barrier at 25 °C, in kJ/mol, as the largest rise from the separate reactants, their complex or an intermediate", "methods_and_checks": ["Each cluster is a free molecule, whose name gives the bond that breaks after a dash, or as atoms 1 and 2 of its SMILES, and one step's rate isn't a film's etch rate. The functionals' values are def2-TZVPD single points by PySCF 2.15.1, in SMD water unless another continuum is named, on B3LYP-D4's structures, which a learned potential proposed, and with B3LYP-D4's vibrations. Any CCSD(T) is Psi4 1.11's DLPNO, with MP2's correction to the basis limit and ωB97M-V's solvation. The separate reactants are the cluster alone, and the etchant with its waters, each at 1 mol/L but for water, which is pure. Every method's barrier is along the path whose top is the lowest found by ωB97M-V, though it may start from a minimum beside that path, and every method's highest free energy is on that same path, which needn't be the lowest by the other methods. These calculations missed their check against measurements. ωB97M-V's barriers are 13 kJ/mol (17%) off on average for molecules in water, and order 49 of 53 clearly different pairs rightly, but its differences are about as far off as the measured ones are large. Against films' etch rates it's 27 kJ/mol (30%) off for Si, Ge and their compounds, and 44 (54%) too low for metals' oxides. It orders only 24 of 35 clear pairs of films rightly, and wrongly makes nitride faster than silica in dilute HF, and Ge slower than Si in H₂O₂.", "A metal starts with at most four neighbours here, fewer than it has in many solids, and so may react far more easily than its film. Its levels include its uptake of water, which is taken to be fast, so they aren't like for like with a nonmetal's. It can take up only the case's own few waters, which it shares with any second metal, so it may still have too few.", {"for": ["no further water molecules", "1 further water molecule"], "about": "The continuum alone hydrates a small ion too weakly, so with few waters the separate reactants lie too high, by tens of kJ/mol where there are none, and the levels above them are too low. The barrier can still be much higher, with so little water to carry a proton or hydrate the group that leaves."}, "Water's own path also runs in such a bath, so a barrier above water's doesn't mean that this etchant slows the step."], "members": [{"member": "no further water molecules", "note": "Hydrolysis.", "ωB97M-V": 61.1, "PBE0-D3(BJ)": 55.6, "r²SCAN-D4": 58.4, "LC-ωPBE-D3(BJ)": 57.7, "ωB97M-V in C-PCM": 98.2}, {"member": "1 further water molecule", "note": "Hydrolysis. Its record lists a doubt.", "ωB97M-V": 54.7, "PBE0-D3(BJ)": 47.7, "r²SCAN-D4": 51.1, "LC-ωPBE-D3(BJ)": 50.7, "ωB97M-V in C-PCM": 74.9}, {"member": "2 further water molecules", "note": "Hydrolysis.", "ωB97M-V": 46.6, "PBE0-D3(BJ)": 39.4, "r²SCAN-D4": 42.7, "LC-ωPBE-D3(BJ)": 46.4, "ωB97M-V in C-PCM": 59.9}, {"member": "3 further water molecules", "note": "Hydrolysis.", "ωB97M-V": 53.5, "PBE0-D3(BJ)": 44.2, "r²SCAN-D4": 45.6, "LC-ωPBE-D3(BJ)": 51.2, "ωB97M-V in C-PCM": 58.9}, {"member": "4 further water molecules", "note": "Hydrolysis.", "ωB97M-V": 55.1, "PBE0-D3(BJ)": 46.7, "r²SCAN-D4": 47.9, "LC-ωPBE-D3(BJ)": 53.3, "ωB97M-V in C-PCM": 64.8}, {"member": "6 further water molecules", "note": "Hydrolysis.", "ωB97M-V": 63.2, "PBE0-D3(BJ)": 66.2, "r²SCAN-D4": 59.5, "LC-ωPBE-D3(BJ)": 65.6, "ωB97M-V in C-PCM": 71.5}], "agreement": {"margin": 4.0, "all methods": {"on_each_member's_sign": {"agree": 6, "disagree": 0}, "on_each_pair's_order": {"agree": 9, "disagree": 1, "too_close_to_tell": 5}}, "PBE0-D3(BJ) against ωB97M-V": {"on_each_member's_sign": {"agree": 6, "disagree": 0}, "on_each_pair's_order": {"agree": 11, "disagree": 0, "too_close_to_tell": 4}, "mean_difference": -5.73, "mean_absolute_difference_as_percent_of_the_mean_size": 12.1, "mean_absolute_difference_in_changes_between_members_as_percent_of_their_mean_size": 66.3}, "r²SCAN-D4 against ωB97M-V": {"on_each_member's_sign": {"agree": 6, "disagree": 0}, "on_each_pair's_order": {"agree": 10, "disagree": 0, "too_close_to_tell": 5}, "mean_difference": -4.83, "mean_absolute_difference_as_percent_of_the_mean_size": 8.7, "mean_absolute_difference_in_changes_between_members_as_percent_of_their_mean_size": 34.8}, "LC-ωPBE-D3(BJ) against ωB97M-V": {"on_each_member's_sign": {"agree": 6, "disagree": 0}, "on_each_pair's_order": {"agree": 11, "disagree": 0, "too_close_to_tell": 4}, "mean_difference": -1.55, "mean_absolute_difference_as_percent_of_the_mean_size": 4.2, "mean_absolute_difference_in_changes_between_members_as_percent_of_their_mean_size": 39.6}, "ωB97M-V in C-PCM against ωB97M-V": {"on_each_member's_sign": {"agree": 6, "disagree": 0}, "on_each_pair's_order": {"agree": 9, "disagree": 0, "too_close_to_tell": 6}, "mean_difference": 15.7, "mean_absolute_difference_as_percent_of_the_mean_size": 28.1, "mean_absolute_difference_in_changes_between_members_as_percent_of_their_mean_size": 186.3}}}, {"quantity": "the path's highest free energy above the separate reactants at 25 °C, in kJ/mol", "methods_and_checks": ["Each cluster is a free molecule, whose name gives the bond that breaks after a dash, or as atoms 1 and 2 of its SMILES, and one step's rate isn't a film's etch rate. The functionals' values are def2-TZVPD single points by PySCF 2.15.1, in SMD water unless another continuum is named, on B3LYP-D4's structures, which a learned potential proposed, and with B3LYP-D4's vibrations. Any CCSD(T) is Psi4 1.11's DLPNO, with MP2's correction to the basis limit and ωB97M-V's solvation. The separate reactants are the cluster alone, and the etchant with its waters, each at 1 mol/L but for water, which is pure. Every method's barrier is along the path whose top is the lowest found by ωB97M-V, though it may start from a minimum beside that path, and every method's highest free energy is on that same path, which needn't be the lowest by the other methods. These calculations missed their check against measurements. ωB97M-V's barriers are 13 kJ/mol (17%) off on average for molecules in water, and order 49 of 53 clearly different pairs rightly, but its differences are about as far off as the measured ones are large. Against films' etch rates it's 27 kJ/mol (30%) off for Si, Ge and their compounds, and 44 (54%) too low for metals' oxides. It orders only 24 of 35 clear pairs of films rightly, and wrongly makes nitride faster than silica in dilute HF, and Ge slower than Si in H₂O₂.", "A metal starts with at most four neighbours here, fewer than it has in many solids, and so may react far more easily than its film. Its levels include its uptake of water, which is taken to be fast, so they aren't like for like with a nonmetal's. It can take up only the case's own few waters, which it shares with any second metal, so it may still have too few.", {"for": ["no further water molecules", "1 further water molecule"], "about": "The continuum alone hydrates a small ion too weakly, so with few waters the separate reactants lie too high, by tens of kJ/mol where there are none, and the levels above them are too low. The barrier can still be much higher, with so little water to carry a proton or hydrate the group that leaves."}, "Water's own path also runs in such a bath, so a barrier above water's doesn't mean that this etchant slows the step."], "members": [{"member": "no further water molecules", "ωB97M-V": -29.0, "PBE0-D3(BJ)": -34.0, "r²SCAN-D4": -30.6, "LC-ωPBE-D3(BJ)": -34.2, "ωB97M-V in C-PCM": -12.1}, {"member": "1 further water molecule", "ωB97M-V": -24.2, "PBE0-D3(BJ)": -15.4, "r²SCAN-D4": -17.9, "LC-ωPBE-D3(BJ)": -22.4, "ωB97M-V in C-PCM": -24.7}, {"member": "2 further water molecules", "ωB97M-V": -50.6, "PBE0-D3(BJ)": -33.5, "r²SCAN-D4": -42.8, "LC-ωPBE-D3(BJ)": -46.2, "ωB97M-V in C-PCM": -72.8}, {"member": "3 further water molecules", "ωB97M-V": -56.4, "PBE0-D3(BJ)": -33.3, "r²SCAN-D4": -50.3, "LC-ωPBE-D3(BJ)": -52.3, "ωB97M-V in C-PCM": -91.9}, {"member": "4 further water molecules", "ωB97M-V": -74.1, "PBE0-D3(BJ)": -50.7, "r²SCAN-D4": -67.6, "LC-ωPBE-D3(BJ)": -71.2, "ωB97M-V in C-PCM": -106.9}, {"member": "6 further water molecules", "ωB97M-V": -71.1, "PBE0-D3(BJ)": -37.6, "r²SCAN-D4": -65.6, "LC-ωPBE-D3(BJ)": -62.5, "ωB97M-V in C-PCM": -107.1}], "agreement": {"margin": 4.0, "all methods": {"on_each_member's_sign": {"agree": 6, "disagree": 0}, "on_each_pair's_order": {"agree": 9, "disagree": 1, "too_close_to_tell": 5}}, "PBE0-D3(BJ) against ωB97M-V": {"on_each_member's_sign": {"agree": 6, "disagree": 0}, "on_each_pair's_order": {"agree": 10, "disagree": 0, "too_close_to_tell": 5}, "mean_difference": 16.8, "mean_absolute_difference_as_percent_of_the_mean_size": 36.3, "mean_absolute_difference_in_changes_between_members_as_percent_of_their_mean_size": 63.5}, "r²SCAN-D4 against ωB97M-V": {"on_each_member's_sign": {"agree": 6, "disagree": 0}, "on_each_pair's_order": {"agree": 14, "disagree": 0, "too_close_to_tell": 1}, "mean_difference": 5.1, "mean_absolute_difference_as_percent_of_the_mean_size": 11.1, "mean_absolute_difference_in_changes_between_members_as_percent_of_their_mean_size": 13.2}, "LC-ωPBE-D3(BJ) against ωB97M-V": {"on_each_member's_sign": {"agree": 6, "disagree": 0}, "on_each_pair's_order": {"agree": 14, "disagree": 0, "too_close_to_tell": 1}, "mean_difference": 2.77, "mean_absolute_difference_as_percent_of_the_mean_size": 8.8, "mean_absolute_difference_in_changes_between_members_as_percent_of_their_mean_size": 20.4}, "ωB97M-V in C-PCM against ωB97M-V": {"on_each_member's_sign": {"agree": 6, "disagree": 0}, "on_each_pair's_order": {"agree": 13, "disagree": 1, "too_close_to_tell": 1}, "mean_difference": -18.4, "mean_absolute_difference_as_percent_of_the_mean_size": 47.1, "mean_absolute_difference_in_changes_between_members_as_percent_of_their_mean_size": 99.6}}}]}